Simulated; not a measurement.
{"property": "local vibrational modes of a defect", "host": "4H-SiC", "formula": "SiC", "defect": "Al on a site of Si paired with O on a site of C", "symbol": "Al_Si–O_C", "charge": "-1", "space_group_of_the_host": "P6_3mc", "series": ["Local modes of O on a site of C paired with another defect, in 4H-SiC", "Local modes of Al_Si–O_C in 4H-SiC, by charge", "Local modes of Al_Si–O_C(-1) across hosts"], "method": "Every value is calculated by DFT, and not measured, in the plane-wave PAW program VASP 6.6.1, and is in the meta-GGA r²SCAN unless it's under another method's name. The cell has 96 sites, on the lattice of r²SCAN in our DFT code, with one mean-value k-point, a cutoff of 500 eV and the PAW files Al, C_GW_new, O_GW_new and Si. Its charge has a uniform background, and its forces no correction for that. Each run began with a rough one in PBEsol, from neutral atoms, whose mismatch in charge can set off a BRMIX warning there. The form and spin that it starts from were the lowest at this charge in HSE06, in a search of many sites, shapes and spins in our DFT code, on an earlier build, in which this charge is stable for some Fermi levels. That leaves out states whose carrier spreads into the host's bands. Such a search misses a lower form in about 4% of cases. r²SCAN relaxed that start, and moved the light atom (O#1) by ±0.02 Å along three axes. The other force constants began as the perfect supercell's in r²SCAN, with guessed springs for new bonds. Those that a local mode needs were then calculated, by further moves along it, until at least 95% of it lay along calculated moves. That analysis is by our own code. To compare methods, the screened hybrid HSE06 and the GGAs PBEsol and RPBE were each set to relax the defect in that cell, and to move it there along the highest of those modes, up to three (only the highest of a degenerate set), allowing for a small change in their shape. All keep that one lattice. Each method's own would change its values. There is no dispersion term, spin–orbit coupling, temperature or zero-point expansion of the lattice.", "lab_check": "For modes of heavier atoms, r²SCAN passed a check against 45 measured lines in semiconductors, with none in an oxide. It found no mode for one. Its harmonic values of the rest were 2.0% off on average and 9% at worst, and its changes between defects in one host were 8% off, with the right sign in 269 of the 270 that were over 3%. HSE06 was about 2% off, and PBEsol and RPBE 3 to 4% too low. Over both H and heavier atoms, 45 isotope shifts were 4.6% off. Most of the measured lines were read in abstracts, reviews and tables, and no mode in a gap of the host's bands was among them.", "known_error": "In 95 defects in oxides, nitrides and other crystals with wide gaps, a cell of about twice this size changed local modes by 0.5% on average and 2.6% at most, but for one that relaxed otherwise. A 2×2×2 k-mesh changed those of about 120 defects by 0.2% on average and 3% at most. Harder PAW files at 950 eV changed 115 defects' modes by 0.5% on average and 7% at most. Moving every atom changed three defects' by at most 0.2%. A mode near a band's edge can count as local in one cell and not in another, and one can be missed if it's weakly localised, above all in a gap, or if it lies mostly on a displaced neighbour. Under 1,000 cm⁻¹ HSE06's values, which come from its forces, are now and then rough. ", "definitions": "A local mode here lies outside the perfect crystal's phonon bands (over 1% above their top, or in a gap and 2.5% clear of them), and has at least 30% of its kinetic energy on the light atoms and their neighbours. The defect's other atoms may have modes of their own, which are given apart, and only where they were calculated and lie over 2% above the bands. The point group is that of the atoms within about 3 Å of the defect, to 0.05 Å. Modes that it makes degenerate are given as one, at their mean, since the cell's shape and its k-points can split them, and can lower the point group too. Wavenumbers are harmonic unless they're called anharmonic, and are for each element's commonest isotope. Whether a mode shows in infrared absorption or Raman scattering isn't calculated. A light atom's force constants and own wavenumbers are with every other atom held, along its three principal axes, and aren't lines of a spectrum. Its quartiles are those of the wavenumbers among which its kinetic energy along that axis is shared once all atoms move. Inside the host's bands these are rough, since they rest mostly on the perfect crystal's force constants, and are no sharp lines. A small v is a vacancy.", "notes": ["In the search r²SCAN preferred a somewhat different structure, so in r²SCAN this one may be metastable.", "PBEsol has no value for a mode that may mix strongly with others in that method, or that it found unstable.", "RPBE has no value for a mode that may mix strongly with others in that method, or that it found unstable."], "structure_in_r²SCAN": {"shape": "One Al lies on a 4-fold site of Si, with 1 O at 1.91 Å and 3 C at 1.97 to 2.01 Å. One O lies 0.73 Å from a 4-fold site of C, with 2 Si at 1.71 to 1.76 Å and 1 Al at 1.91 Å. Those two atoms are 1.91 Å apart.", "point_group": "C1", "atoms_Å": {"O#1": "0.000 0.000 0.000", "Si#2": "0.494 -0.152 -1.629", "Si#3": "-1.027 -1.061 0.950", "Al#4": "0.627 1.519 0.979", "C#5": "-0.999 2.530 0.361"}, "largest_force_left_eV/Å": 0.006}, "electrons_in_r²SCAN": {"net_spin_μB": 0, "least_gap_within_one_spin_at_the_k_point_eV": 1.12, "energies_of_other_net_spins_above_it_unrelaxed_eV": {"2 μB": 1.09}}, "top_of_the_host's_phonon_bands_in_r²SCAN": "956 cm⁻¹, from the force constants of a perfect cell of 160 sites. Those lack the long-range field of the longest longitudinal optical waves, which may lie higher, or in a gap. Without that field a gap among the optical bands can also close, and a mode in it then isn't listed.", "local_modes": [{"r²SCAN_wavenumber_cm⁻¹": 718, "degeneracy": 1, "lies": "in the gap between the host's phonon bands, from 627 to 740 cm⁻¹", "motion": "It mainly stretches Si#2–O#1.", "shares_of_its_kinetic_energy": {"O#1": 0.3, "C#5": 0.16, "Si#2": 0.14, "Al#4": 0.02}, "moves_for_a_longest_of_1": {"O#1": "-0.34 0.06 0.94", "Si#2": "0.10 -0.03 -0.50", "Si#3": "0.14 0.03 -0.02", "Al#4": "-0.16 0.00 -0.13", "C#5": "0.76 -0.22 0.31"}, "changes_of_bonds_with_those_moves": {"O#1–Si#2": 1.5, "O#1–Si#3": -0.78, "O#1–Al#4": -0.54}, "direction_of_O#1's_move": "20° from the c axis", "isotopes_in_r²SCAN": [{"change": "¹⁸O in place of ¹⁶O at O#1", "no_value": "It then mixes with other modes, or no longer counts as local."}], "by_method_cm⁻¹": {"r²SCAN": 718, "HSE06": 725, "r²SCAN on a shifted 2×2×2 k-mesh": 719}, "methods'_range_as_%_of_their_mean": 1.0}], "light_atoms_in_r²SCAN": [{"atom": "O#1", "neighbours_Å": {"Si#2": 1.71, "Si#3": 1.756, "Al#4": 1.913}, "principal_axes": [{"axis": "-0.40 -0.05 0.91", "force_constant_eV/Å²": 24.9, "own_wavenumber_cm⁻¹": 650, "quartiles_cm⁻¹": [520, 710, 720]}, {"axis": "0.55 0.79 0.28", "force_constant_eV/Å²": 16.8, "own_wavenumber_cm⁻¹": 534, "quartiles_cm⁻¹": [420, 570, 600]}, {"axis": "0.74 -0.61 0.29", "force_constant_eV/Å²": 7.33, "own_wavenumber_cm⁻¹": 353, "quartiles_cm⁻¹": [250, 310, 400]}]}], "bonds_by_method_Å": {"mean from O#1 to Si#2 and Si#3": {"r²SCAN": 1.733, "HSE06": 1.728, "PBEsol": 1.755, "RPBE": 1.752, "r²SCAN on a shifted 2×2×2 k-mesh": 1.731}}, "host_crystal": {"primitive_cell_Å": ["3.0779 0.0000 0.0000", "-1.5390 2.6655 0.0000", "0.0000 0.0000 10.0772"], "supercell_matrices": {"96 sites": [[4, 2, 0], [-2, 2, 0], [1, 2, 1]]}}, "run_times": ["r²SCAN relaxation, force constants and local modes, in VASP, in the small cell (96 atoms): 1,861 s on 16 vCPUs (AMD EPYC).", "HSE06 relaxation and displacements, in VASP, in the small cell (96 atoms): 772 s on 32 vCPUs (AMD EPYC).", "PBEsol relaxation and displacements, in VASP, in the small cell (96 atoms): 303 s on 16 vCPUs (AMD EPYC).", "RPBE relaxation and displacements, in VASP, in the small cell (96 atoms): 229 s on 16 vCPUs (AMD EPYC).", "r²SCAN relaxation and displacements, in VASP, in the small cell, on a 2×2×2 k-mesh (96 atoms): 2,164 s on 16 vCPUs (AMD EPYC).", "r²SCAN single point at another spin, in VASP, in the small cell (96 atoms): 144 s on 16 vCPUs (Intel Xeon)."]}